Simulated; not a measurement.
{"formula": "CeGdPt6", "space_group": "P4/mmm", "property": "magnetic ground state among collinear orders", "method": {"name": "r²SCAN", "program": "dft", "known_error": "On compounds whose moments are Gd's in our tests, it told rightly whether a magnet has a net moment or is an antiferromagnet in 74 of 88, and gave a net moment to 14 of the 68 antiferromagnets. Its competing phases and elements may have used any of our builds. Put on one zero, their energies agreed within 0.13 meV per atom in nine of ten, but about one magnetic run in fifty ended in another state."}, "notes": ["The moments are spins alone, and a site's is that within a sphere whose radius is about 0.4 of its atom's shortest bond.", "The values with spin–orbit coupling rest on a further run, with no atom moved and the spins started along c. All the others leave it out.", "r²SCAN leaves the 4f electron of trivalent Ce at the Fermi level, which can make an insulator a metal. A partly filled 4f shell has several states in r²SCAN, and a calculation can end in one that is up to 0.1 eV per atom above the lowest.", "r²SCAN can choose the wrong magnetic order in a metal."], "caution": "Some of these results are doubtful; see the notes after them.", "structure": {"cell": {"a": 4.135, "c": 8.247}, "sites": [["Ce", "1a", 0, 0, 0], ["Gd", "1b", 0, 0, 0.5], ["Pt", "1c", 0.5, 0.5, 0], ["Pt", "1d", 0.5, 0.5, 0.5], ["Pt", "4i", 0, 0.5, 0.248]], "relaxed_in": "r²SCAN", "starting_structure": "a guess, made by putting other elements into another crystal's structure, and relaxing or resizing it with learned potentials"}, "values": {"magnetic_order": "antiferromagnetic", "kind_of_order_is_decided_in_this_method": false, "net_moment_μB_per_formula_unit": 0.0, "site_moments_μB": {"Gd": [7.01, -7.01]}, "with_spin_orbit": {"sizes_of_spin_moments_μB": {"Gd": 6.98}}, "without_it_on_the_same_k_points": {"sizes_of_spin_moments_μB": {"Gd": 7.01}}, "list_of_orders": [{"order": "the ground state's order (spins opposed in all of the Gd–Gd pairs at 4.13 Å and none at 8.26 Å)", "energy_meV_per_magnetic_atom": -3.2}, {"order": "spins opposed in all of the Gd–Gd pairs at 4.13 Å and all at 8.26 Å", "energy_meV_per_magnetic_atom": -2.9}, {"order": "spins opposed in half of the Gd–Gd pairs at 4.13 Å and none at 8.26 Å", "energy_meV_per_magnetic_atom": -0.3}, {"order": "spins opposed in none of the Gd–Gd pairs at 4.13 Å and all at 8.26 Å", "energy_meV_per_magnetic_atom": -0.3}, {"order": "parallel spins", "energy_meV_per_magnetic_atom": 0}]}, "ground_state": {"method": "r²SCAN", "program": "dft", "energy_above_hull_meV_per_atom": 0}, "notes_on_the_results": {"notes": ["By their coarse meshes of k-points, the list's energies can be several meV off.", "The magnetic order is undecided, since the lowest states are too close to rank with confidence. One of them has a net moment of 7.0 μB per formula unit, and the values are for another. Spins are opposed in all of the Gd–Gd pairs at 4.13 Å and in none at 5.85 Å. The spins form alternating (110) layers, 2.9 Å apart.", "This is the lowest state found from six collinear starts. The list's distances and energies, per Gd, are from rougher runs with fewer k-points, on the structure relaxed from parallel spins. With the two compared states relaxed and with the full k-points, this state lies 4.0 meV per Gd below parallel spins. The list leaves out further states, from −0.1 up."]}}